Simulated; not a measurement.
{"material": "P-3m1 La₂O₃(0001) on R-3m CsICl₂(10-11)", "family": "junctions of semiconductors and insulators", "design": {"substrate": "CsICl2", "film": "La2O3", "fit": 1}, "method": "One abrupt interface between two stoichiometric slabs in vacuum, at 0 K, with the film strained to the substrate. Indices are on the axes of each space group's standard setting. Each crystal was relaxed beforehand in r²SCAN+rVV10 in VASP. The learned potential PET-MAD ranked its faces and endings, and with D3 chose the arrangement, and but for magnetic metals and some other magnets set the film's thinning and inner displacements and each slab's far face, which DFT holds as they are. r²SCAN+rVV10 in our DFT code (PAW, 480 eV, dipole correction) relaxed up to 6 Å on each side of the interface, and the same atoms of each slab alone, for up to three pairs of endings. The values are those of the pair with the highest work of separation less the cost of its two cuts, which is the potential's less what the bare slabs gain in DFT. Band edges are those of the unstrained bulk crystals in HSE06, plus any spin–orbit shift from r²SCAN in VASP, lined up by the atoms' potentials in each slab's middle, and followed to the interface along any field there.", "check_against_measurements": {"summary": "The valence offsets were compared with published measurements on 103 pairs, whatever face was measured, and the conduction offsets on 40, many of them derived from measured gaps. They were 0.91 and 0.93 eV off (root mean square). Half of the valence offsets were within 0.38 eV, but 19 missed by over 1 eV, and the worst by 3.9 eV. Sorted afterwards, those with a face that is said to be made neutral by a partly filled plane, or with a warning of a field, did no better than predicting no change, and those with a gap of over 6 eV were about 1.2 eV off. The work and the dipole are unchecked. About a fifth of the library was added after this comparison: most of its magnets, ordered alloys and semimetals, every crystal of over 24 atoms, and those with Pr, Nd or a noble gas.", "properties": {"valence offset": {"bar": "missed, with a mean error in a change of 0.92 eV, against a bar of 0.35 and 1.76 for predicting no change", "least_change_taken_as_resolved": "0.95 eV"}, "conduction offset": {"bar": "missed, with a mean error in a change of 0.70 eV, against a bar of 0.35 and 1.42 for predicting no change", "least_change_taken_as_resolved": "0.95 eV"}}}, "warnings": ["Nothing tests how far the two crystals would react in time, or whether this interface could be grown. Other faces, endings or oxygen contents can give very different values."], "caution": "Some of these results are doubtful; see the notes after them.", "substrate": {"formula": "CsICl2", "space_group": "R-3m", "lattice_lengths_A": [6.236, 6.236, 12.248], "face": "(10-11)", "cells_in_the_ending": 2, "outer_planes_before_relaxing": "I, Cl₂ at 1.0 Å, Cs₂ at 2.5 Å", "on_the_relaxed_bare_face": "each element's outermost atom lies at a depth of 0.0 Å for I, 0.1 Å for Cl and 2.2 Å for Cs", "hse06_gap_eV": 3.21, "r2scan_rvv10_gap_without_spin_orbit_coupling_eV": 2.47, "spin_orbit_coupling_included": true, "bare_ionisation_energy_eV": 7.76, "bare_electron_affinity_eV": 4.55}, "film": {"formula": "La2O3", "space_group": "P-3m1", "lattice_lengths_A": [3.924, 3.924, 6.077], "face": "(0001)", "cells_in_the_ending": 1, "outer_planes_before_relaxing": "O, La at 0.7 Å, O at 2.1 Å", "on_the_relaxed_bare_face": "each element's outermost atom lies at a depth of 0.0 Å for O and 0.7 Å for La", "note": "The lattice lengths are the unstrained crystal's, and the bare levels the strained film's.", "hse06_gap_eV": 5.27, "r2scan_rvv10_gap_without_spin_orbit_coupling_eV": 4.18, "spin_orbit_coupling_included": true, "bare_ionisation_energy_eV": 6.09, "bare_electron_affinity_eV": 0.81}, "fit": "8 cells of La₂O₃(0001) on 4 of CsICl₂(10-11), with [1-540] along [2-31-1], in 111.3 Å² and 184 atoms; the film is strained by +5.0% and −0.6% in the plane and −2.8% along its normal", "values": {"valence_offset_eV": 0.15, "conduction_offset_eV": 2.21, "work_of_separation_J_per_m2": 0.54, "shortest_distance_across_A": 1.99, "interface_dipole_eV": -1.53, "alignment": "between types I and II, as the two valence edges are nearly level"}, "standard_errors": {}, "definitions": {"valence_offset_eV": "The film's valence edge less the substrate's.", "conduction_offset_eV": "The film's conduction edge less the substrate's.", "work_of_separation_J_per_m2": "The energy to part the interface into two relaxed slabs, with the film still strained.", "shortest_distance_across_A": "The shortest distance between an atom of the substrate and one of the film.", "interface_dipole_eV": "How far joining raises the film's levels against the substrate's, from where a common vacuum level puts them."}, "search": ["the learned potential PET-MAD, with D3's dispersion, relaxed 32 placings of 2 pairs of endings, and has a work of separation of 1.07 J/m² for this one", "CsICl₂(10-11) is made neutral by a partly filled outer plane, and ends, before relaxing and in 2 cells of its face, in I, Cl₂ at 1.0 Å, Cs₂ at 2.5 Å", "La₂O₃ ends, before relaxing and in one cell of its face, in O, La at 0.7 Å, O at 2.1 Å"], "other_endings": ["in the same DFT with CsICl₂ ending in Cl, I at 1.0 Å, Cl at 2.1 Å, which ranks 0.17 J/m² behind: valence offset +0.41 eV, conduction offset +2.48 eV, dipole −1.25 eV and work of separation 0.39 J/m², with a bare ionisation energy of 7.74 eV for CsICl₂ and La–Cl nearest across (its joined cell's furthest atom, of Cl, moved 4.48 Å; less sure, for a field in a slab, next to no gap in the joined cell, a rearranged joined cell and the start of a reaction or of mixing)"], "bonding": "shortest distance across 1.99 Å (O–I, the film's atom first); contacts within 1.17 times their covalent radii and 0.7 Å of both atoms' shortest: O–I 0.9 per nm² at 1.99 Å, La–Cl 9.0 per nm² at 2.98–3.36 Å, La–I 1.8 per nm² at 3.27–3.66 Å, O–Cs 0.9 per nm² at 3.49 Å", "structure": {"cell_A": [[-9.016, 5.112, 0.0], [-3.743, -10.224, 0.0], [0.0, 0.0, 51.2]], "symbols": "I Cl Cl Cs Cs Cl Cl I I Cl Cl Cs Cs Cl Cl I I Cl Cl Cs Cs Cl Cl I I Cl Cl Cs Cs Cl Cl I I Cl Cl Cs Cs Cl Cl I I Cl Cl Cs Cs Cl Cl I I Cl Cl Cs Cs Cl Cl I I Cl Cl Cs Cs Cl Cl I O La O La O O La O La O O La O La O O La O La O O La O La O O La O La O O La O La O O La O La O O La O La O O La O La O O La O La O O La O La O O La O La O O La O La O O La O La O O La O La O O La O La O O La O La O O La O La O O La O La O O La O La O O La O La O O La O La O O La O La O", "substrate_atoms": 64, "positions_from_the_learned_potential_A": [[-7.57, 1.61, 7.19], [-9.95, 0.79, 7.98], [-5.23, 2.29, 6.66], [-7.27, -1.19, 9.68], [-1.48, -1.22, 9.47], [-7.95, 2.08, 11.1], [-4.44, -3.15, 10.77], [-9.88, 0.73, 12.08], [-4.44, 0.65, 11.94], [-0.89, -0.62, 13.09], [-6.34, -0.62, 13.09], [-7.14, 2.62, 14.53], [-3.57, -2.5, 14.53], [-9.82, 0.74, 15.97], [-4.38, 0.74, 15.97], [-0.85, -0.59, 17.0], [-6.29, -0.59, 17.0], [-2.76, -1.93, 18.03], [-6.34, 3.18, 18.03], [-9.02, 1.31, 19.47], [-3.57, 1.31, 19.47], [-0.81, -0.56, 20.91], [-6.25, -0.56, 20.91], [-2.64, -1.92, 22.11], [-6.28, 3.2, 21.97], [-4.42, -3.24, 23.38], [-8.19, 1.84, 22.93], [-10.53, -0.01, 24.85], [-5.43, 0.06, 24.52], [-2.83, -0.79, 26.84], [-8.09, -7.33, 27.05], [-8.11, 2.74, 26.58], [-9.45, -3.51, 7.19], [-11.82, -4.32, 7.98], [-7.1, -2.82, 6.66], [-9.14, -6.31, 9.68], [-3.35, -6.33, 9.47], [-9.83, -3.04, 11.1], [-6.31, -8.26, 10.77], [-11.75, -4.38, 12.08], [-6.31, -4.46, 11.94], [-2.76, -5.74, 13.09], [-8.21, -5.74, 13.09], [-9.02, -2.5, 14.53], [-5.44, -7.61, 14.53], [-11.69, -4.37, 15.97], [-6.25, -4.37, 15.97], [-2.72, -5.71, 17.0], [-8.17, -5.71, 17.0], [-4.64, -7.04, 18.03], [-8.21, -1.93, 18.03], [-10.89, -3.8, 19.47], [-5.44, -3.8, 19.47], [-2.68, -5.68, 20.91], [-8.12, -5.68, 20.91], [-4.58, -6.98, 21.94], [-8.15, -1.9, 21.94], [-6.53, -8.33, 22.95], [-10.07, -3.22, 22.99], [-3.86, -10.02, 24.23], [-7.22, -5.25, 24.3], [-4.54, -7.67, 26.76], [-7.7, -2.23, 25.71], [-10.03, -3.53, 26.69], [-6.11, -5.78, 44.54], [-6.51, -8.02, 43.97], [-8.25, -6.79, 42.45], [-6.12, -5.98, 41.02], [-6.52, -8.27, 40.38], [-6.12, -6.0, 38.62], [-6.52, -8.28, 37.99], [-8.25, -6.85, 36.55], [-6.13, -6.04, 35.11], [-6.53, -8.32, 34.48], [-6.09, -6.06, 32.73], [-6.59, -8.28, 31.96], [-8.2, -6.76, 30.9], [-5.95, -6.3, 28.99], [-6.29, -8.75, 29.5], [-3.58, -2.59, 44.54], [-3.98, -4.83, 43.97], [-5.72, -3.6, 42.45], [-3.59, -2.78, 41.02], [-3.99, -5.08, 40.38], [-3.59, -2.81, 38.62], [-3.99, -5.09, 37.99], [-5.72, -3.65, 36.55], [-3.59, -2.84, 35.11], [-4.0, -5.13, 34.48], [-3.5, -2.86, 32.8], [-3.95, -5.14, 32.05], [-5.45, -3.59, 30.8], [-3.78, -2.9, 29.1], [-4.1, -5.06, 28.43], [-4.79, -9.62, 44.54], [-1.45, -1.63, 43.97], [-3.19, -0.4, 42.45], [-1.06, 0.41, 41.02], [-1.46, -1.88, 40.38], [-1.06, 0.39, 38.62], [-1.46, -1.89, 37.99], [-3.19, -0.46, 36.55], [-1.06, 0.35, 35.11], [-1.47, -1.93, 34.48], [-1.11, 0.35, 32.63], [-1.58, -1.88, 31.98], [-3.74, -0.89, 30.56], [-0.81, 0.07, 28.82], [-1.36, -2.09, 29.53], [-11.28, -1.31, 44.54], [-11.68, -3.55, 43.97], [-4.4, -7.43, 42.45], [-11.29, -1.5, 41.02], [-11.69, -3.8, 40.38], [-11.29, -1.53, 38.62], [-11.69, -3.81, 37.99], [-4.4, -7.49, 36.55], [-11.29, -1.56, 35.11], [-11.7, -3.85, 34.48], [-11.32, -1.6, 32.86], [-11.65, -3.8, 31.99], [-4.15, -7.19, 30.53], [-11.35, -1.49, 29.04], [-11.33, -4.19, 28.08], [-8.75, 1.89, 44.54], [-9.15, -0.36, 43.97], [-1.87, -4.24, 42.45], [-8.76, 1.69, 41.02], [-9.16, -0.61, 40.38], [-8.76, 1.67, 38.62], [-9.16, -0.61, 37.99], [-1.87, -4.29, 36.55], [-8.76, 1.63, 35.11], [-9.17, -0.65, 34.48], [-8.76, 1.7, 32.41], [-9.23, -0.83, 32.06], [-1.92, -4.8, 30.57], [-8.78, 1.25, 29.41], [-9.3, -0.6, 28.28], [-9.96, -5.14, 44.54], [-6.62, 2.84, 43.97], [-8.35, 4.07, 42.45], [-9.97, -5.34, 41.02], [-6.63, 2.59, 40.38], [-9.97, -5.36, 38.62], [-6.63, 2.58, 37.99], [-8.36, 4.02, 36.55], [-9.97, -5.4, 35.11], [-6.63, 2.54, 34.48], [-9.94, -5.33, 32.75], [-6.53, 2.64, 32.04], [-11.76, -5.63, 30.37], [-9.77, -5.89, 29.06], [-6.51, 2.04, 29.6], [-7.43, -1.95, 44.54], [-7.83, -4.19, 43.97], [-9.57, -2.96, 42.45], [-7.44, -2.14, 41.02], [-7.84, -4.44, 40.38], [-7.44, -2.17, 38.62], [-7.84, -4.45, 37.99], [-9.57, -3.01, 36.55], [-7.44, -2.2, 35.11], [-7.85, -4.49, 34.48], [-7.52, -2.34, 32.82], [-7.77, -4.56, 31.94], [-9.78, -2.75, 30.6], [-7.64, -2.26, 28.87], [-7.71, -4.67, 29.18], [-4.9, 1.25, 44.54], [-5.3, -0.99, 43.97], [-7.04, 0.24, 42.45], [-4.91, 1.05, 41.02], [-5.31, -1.24, 40.38], [-4.91, 1.03, 38.62], [-5.31, -1.25, 37.99], [-7.04, 0.18, 36.55], [-4.91, 0.99, 35.11], [-5.32, -1.29, 34.48], [-4.94, 1.0, 32.7], [-5.44, -1.44, 32.05], [-7.34, -0.58, 30.5], [-4.76, 0.55, 29.01], [-5.52, -1.54, 28.33]], "relaxed_positions_A": [[-7.57, 1.61, 7.19], [-9.95, 0.79, 7.98], [-5.23, 2.29, 6.66], [-7.27, -1.19, 9.68], [-1.48, -1.22, 9.47], [-7.95, 2.08, 11.1], [-4.44, -3.15, 10.77], [-9.88, 0.73, 12.08], [-4.44, 0.65, 11.94], [-0.89, -0.62, 13.09], [-6.34, -0.62, 13.09], [-7.14, 2.62, 14.53], [-3.57, -2.5, 14.53], [-9.82, 0.74, 15.97], [-4.38, 0.74, 15.97], [-0.85, -0.59, 17.0], [-6.29, -0.59, 17.0], [-2.76, -1.93, 18.03], [-6.34, 3.18, 18.03], [-9.02, 1.31, 19.47], [-3.57, 1.31, 19.47], [-0.81, -0.56, 20.91], [-6.25, -0.56, 20.91], [-2.66, -1.92, 22.1], [-6.31, 3.2, 21.95], [-4.44, -3.25, 23.34], [-8.22, 1.82, 22.87], [-10.38, -0.06, 24.96], [-5.43, 0.06, 24.55], [-2.85, -0.74, 26.8], [-8.12, -7.33, 27.0], [-8.13, 2.78, 26.5], [-9.45, -3.51, 7.19], [-11.82, -4.32, 7.98], [-7.1, -2.82, 6.66], [-9.14, -6.31, 9.68], [-3.35, -6.33, 9.47], [-9.83, -3.04, 11.1], [-6.31, -8.26, 10.77], [-11.75, -4.38, 12.08], [-6.31, -4.46, 11.94], [-2.76, -5.74, 13.09], [-8.21, -5.74, 13.09], [-9.02, -2.5, 14.53], [-5.44, -7.61, 14.53], [-11.69, -4.37, 15.97], [-6.25, -4.37, 15.97], [-2.72, -5.71, 17.0], [-8.17, -5.71, 17.0], [-4.64, -7.04, 18.03], [-8.21, -1.93, 18.03], [-10.89, -3.8, 19.47], [-5.44, -3.8, 19.47], [-2.68, -5.68, 20.91], [-8.12, -5.68, 20.91], [-4.61, -6.97, 21.92], [-8.16, -1.91, 21.94], [-6.58, -8.32, 22.9], [-10.07, -3.24, 22.98], [-3.97, -9.98, 24.24], [-7.19, -5.27, 24.36], [-4.55, -7.62, 26.71], [-7.64, -2.24, 25.7], [-10.1, -3.57, 26.61], [-6.11, -5.8, 44.49], [-6.51, -8.04, 43.93], [-8.24, -6.81, 42.41], [-6.12, -6.0, 40.98], [-6.52, -8.29, 40.34], [-6.12, -6.02, 38.58], [-6.52, -8.3, 37.95], [-8.25, -6.86, 36.51], [-6.12, -6.06, 35.06], [-6.52, -8.34, 34.44], [-6.09, -6.07, 32.64], [-6.55, -8.32, 31.95], [-8.17, -6.79, 30.75], [-6.0, -6.33, 28.98], [-6.33, -8.73, 29.43], [-3.58, -2.61, 44.49], [-3.98, -4.85, 43.93], [-5.71, -3.61, 42.41], [-3.59, -2.8, 40.98], [-3.99, -5.1, 40.34], [-3.59, -2.82, 38.58], [-3.99, -5.11, 37.95], [-5.72, -3.67, 36.51], [-3.59, -2.86, 35.06], [-3.99, -5.14, 34.44], [-3.53, -2.88, 32.7], [-3.95, -5.16, 32.01], [-5.52, -3.6, 30.7], [-3.73, -2.89, 29.06], [-4.1, -5.1, 28.51], [-4.79, -9.63, 44.49], [-1.45, -1.65, 43.93], [-3.18, -0.42, 42.41], [-1.06, 0.39, 40.98], [-1.46, -1.9, 40.34], [-1.06, 0.37, 38.58], [-1.46, -1.91, 37.95], [-3.18, -0.47, 36.51], [-1.06, 0.33, 35.06], [-1.46, -1.95, 34.44], [-1.1, 0.33, 32.56], [-1.54, -1.92, 31.97], [-3.65, -0.84, 30.54], [-0.83, 0.11, 28.81], [-1.4, -2.08, 29.45], [-11.27, -1.33, 44.49], [-11.68, -3.57, 43.93], [-4.39, -7.45, 42.41], [-11.28, -1.52, 40.98], [-11.68, -3.82, 40.34], [-11.28, -1.55, 38.58], [-11.68, -3.83, 37.95], [-4.4, -7.5, 36.51], [-11.29, -1.58, 35.06], [-11.69, -3.87, 34.44], [-11.3, -1.6, 32.77], [-11.66, -3.83, 31.97], [-4.13, -7.34, 30.49], [-11.35, -1.52, 29.02], [-11.35, -4.17, 28.03], [-8.74, 1.87, 44.49], [-9.14, -0.37, 43.93], [-1.86, -4.25, 42.41], [-8.75, 1.67, 40.98], [-9.15, -0.62, 40.34], [-8.75, 1.65, 38.58], [-9.15, -0.63, 37.95], [-1.87, -4.31, 36.51], [-8.76, 1.61, 35.06], [-9.16, -0.67, 34.44], [-8.75, 1.68, 32.37], [-9.2, -0.81, 32.03], [-1.9, -4.76, 30.52], [-8.8, 1.28, 29.33], [-9.3, -0.62, 28.23], [-9.96, -5.16, 44.49], [-6.61, 2.82, 43.93], [-8.35, 4.05, 42.41], [-9.96, -5.36, 40.98], [-6.62, 2.57, 40.34], [-9.97, -5.38, 38.58], [-6.62, 2.56, 37.95], [-8.35, 4.0, 36.51], [-9.97, -5.42, 35.06], [-6.63, 2.52, 34.44], [-9.93, -5.37, 32.67], [-6.54, 2.6, 32.01], [-11.82, -5.66, 30.33], [-9.78, -5.85, 29.05], [-6.55, 2.1, 29.53], [-7.43, -1.97, 44.49], [-7.83, -4.21, 43.93], [-9.56, -2.98, 42.41], [-7.43, -2.16, 40.98], [-7.84, -4.46, 40.34], [-7.43, -2.19, 38.58], [-7.84, -4.47, 37.95], [-9.56, -3.03, 36.51], [-7.44, -2.22, 35.06], [-7.84, -4.5, 34.44], [-7.49, -2.33, 32.74], [-7.78, -4.56, 31.93], [-9.71, -2.8, 30.52], [-7.62, -2.26, 28.84], [-7.71, -4.65, 29.06], [-4.89, 1.23, 44.49], [-5.3, -1.01, 43.93], [-7.03, 0.22, 42.41], [-4.9, 1.03, 40.98], [-5.31, -1.26, 40.34], [-4.9, 1.01, 38.58], [-5.31, -1.27, 37.95], [-7.03, 0.16, 36.51], [-4.91, 0.97, 35.06], [-5.31, -1.31, 34.44], [-4.94, 0.98, 32.6], [-5.41, -1.42, 32.02], [-7.3, -0.49, 30.46], [-4.78, 0.61, 29.0], [-5.48, -1.5, 28.37]], "largest_force_eV_per_A": 0.059}, "notes_on_the_results": {"warnings": ["The slab of CsICl₂ carries a field, by which its levels are put 0.18 eV higher at the interface than in its middle. The values are less sure for that.", "CsICl₂'s bare levels, and so the dipole, are those of its partly filled plane, and may be far from a real surface's. So may the line-up, where the crystals hardly bond.", "The slab of La₂O₃ carries a field, by which its levels are put 0.18 eV higher at the interface than in its middle. The values are less sure for that.", "The joined cell has next to no gap in r²SCAN, so the offsets depend on how the states there are filled.", "The joined cell has rearranged, moving an atom of Cl in CsICl₂ by 2.2 Å, and another search could end elsewhere.", "The crystals have begun to react or mix, and the values include that. These atoms have lost at least half of their shortest bonds to their own crystal, and are bonded to the other: 1 Cl of CsICl₂ (from I to La) and 1 I of CsICl₂ (from Cl to La).", "Alone, the slab of CsICl₂ has rearranged, moving an atom of Cl by 2.1 Å. Its bare levels are that slab's, and the work is measured against it."]}, "run_times": ["structure search with the learned potential PET-MAD and D3 (184 atoms): 411 s on 16 vCPUs (Intel Xeon).", "r²SCAN+rVV10 potentials and edges of a bulk crystal in our DFT code, 2 runs (4 to 5 atoms): 6 s each on 16 vCPUs (AMD EPYC, Intel Xeon).", "HSE06 band edges of a bulk crystal in our DFT code, 2 runs (4 to 5 atoms): 6 to 7 s each on 16 vCPUs (AMD EPYC).", "r²SCAN+rVV10 relaxation of a slab in our DFT code, 5 runs (64 to 184 atoms): 60 to 1,461 s each on 16 vCPUs (AMD EPYC, Intel Xeon).", "r²SCAN+rVV10 single point of a slab in our DFT code, 5 runs (64 to 184 atoms): 27 to 361 s each on 16 vCPUs (AMD EPYC)."]}